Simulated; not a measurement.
{"formula": "Ba3B2S6", "space_group": "C2/c", "property": "orbital make-up of the electronic states", "method": {"name": "r²SCAN+rVV10, with Löwdin's projections of the states", "program": "our DFT code", "known_error": "In our tests on 61 crystals, our DFT code and VASP agreed within 0.05 eV on a centre and 1 point on a share nine times in ten, but another choice of orbitals often changes a share by 10 to 60% of itself, and typically moves a centre by 0.1 eV, or by 0.3 for an early metal's d and 0.7 for a metal's p."}, "notes": ["Our DFT code projects the states on free atoms' orbitals, made orthogonal by Löwdin's method, and our own script averages over energy, so counts and shares are approximate.", "A shell's centre is the mean energy of the middle 80% of its filled states, over all its element's atoms, and its marks are the means around their 10% and 90% points. Its count includes its share of the bonds, so a formally empty shell has one too.", "Energies are from the valence-band top, and states are counted down to −17 eV. A shell may have gaps between its marks, so its centre is a mean and needn't be a level. Weight in a distant band can pull a mark far out, and the centre too.", "The shares of the highest filled and the lowest empty state are means over any states that are degenerate with them. Those within 0.3 eV can differ, since a flatter band nearby can outweigh that state.", "The rest of the states lies in shells that aren't named, such as most elements' outer s, or in no orbital, as between the atoms. Most metals' empty p shells aren't projected on, so their neighbours' counts and shares take in part of that weight.", "The empty d shell of Ba is projected on for the shares, and not for the counts.", "The d shell of Ba is wide enough to take in part of the neighbours' states, so its weight in the filled states can be too high.", "These states are calculated without spin–orbit coupling, which would split Ba 5p.", "The remaining notes are on the crystal's structure and ground state.", "The gap in r²SCAN+rVV10 is typically 20 to 30% too narrow, by our tests."], "structure": {"cell": {"a": 10.738, "b": 6.823, "c": 16.043, "beta": 100.79}, "sites": [["Ba", "4e", 0, 0.0179, 0.25], ["Ba", "8f", 0.1631, 0.4867, 0.5872], ["B", "8f", 0.1382, 0.3989, 0.8652], ["S", "8f", 0.0774, 0.2087, 0.9286], ["S", "8f", 0.1117, 0.3451, 0.3909], ["S", "8f", 0.2192, 0.316, 0.7818]], "relaxed_in": "r²SCAN+rVV10", "starting_structure": "a guess, made by putting other elements into another crystal's structure, and relaxing or resizing it with learned potentials"}, "values": {"filled_shells": {"Ba 5p": {"electrons_per_atom": 6.0, "centre_eV": -12.1, "lower_mark_eV": -13.0, "upper_mark_eV": -11.4}, "B 2p": {"electrons_per_atom": 2.3, "centre_eV": null, "lower_mark_eV": null, "upper_mark_eV": -2.8}, "S 3p": {"electrons_per_atom": 4.9, "centre_eV": -2.09, "lower_mark_eV": -4.8, "upper_mark_eV": -0.7}}, "shares_within_0.3_eV_of_the_valence_band_top_percent": {"S 3p": 91, "Ba 5d": 7, "the rest": 2}, "shares_within_0.3_eV_of_the_conduction_band_bottom_percent": {"Ba 5d": 64, "B 2p": 16, "S 3p": 8, "the rest": 12}, "shares_of_the_highest_filled_state_percent": {"S 3p": 92, "Ba 5d": 6, "the rest": 1}, "shares_of_the_lowest_empty_state_percent": {"Ba 5d": 89, "S 3p": 1, "B 2p": 1, "the rest": 9}}, "ground_state": {"method": "r²SCAN+rVV10", "program": "our DFT code", "energy_above_hull_meV_per_atom": 11, "magnetic_order": "none"}, "notes_on_the_results": {"notes": ["Part of B 2p lies far down, among the s bands, which pull its lower mark down to −12.8 eV, and can pull its centre too, which comes out at −6.24 eV, so neither is given as a value.", "The highest energy at which Ba 5p holds most of the states is −11.06 eV, and the next band begins 5.05 eV above that."]}, "run_times": {"this_property": ["Our DFT code, r²SCAN+rVV10 single point with density of states, 2 runs (22 atoms, 75 k-points, 400-point k-mesh for the density of states): 63 to 87 s each on 16 vCPUs (AMD EPYC).", "Of these, the runs added for the analysis of the shells (methods run: r²SCAN+rVV10) used 17 vCPU-minutes.", "Of these, the runs added for the analysis of the band edges (methods run: r²SCAN+rVV10) used 23 vCPU-minutes.", "A calculation may also rest on runs that weren't added for it."]}}